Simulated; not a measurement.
{"formula": "NiPd2Pt2", "space_group": "I4/mmm", "property": "magnetic ground state among collinear orders", "method": {"name": "r²SCAN", "program": "dft", "known_error": "On metals of V to Ni other than oxides and halides in our tests, it told rightly whether a magnet has a net moment or is an antiferromagnet in 82 of 96, made strong magnets' net moments 14% too large on average, and gave moments to 13 of 22 that have no magnetic order. Its competing phases and elements may have used one too. Put on one zero, their energies agreed within 0.13 meV per atom in nine of ten, but about one magnetic run in fifty ended in another state."}, "notes": ["The moments are spins alone, and a site's is that within a sphere whose radius is about 0.4 of its atom's shortest bond.", "The values with spin–orbit coupling rest on a further run, with no atom moved and the spins started along c. All the others leave it out.", "Moments that are too large can reverse the polarisation's sign, as they do in iron.", "In our tests r²SCAN made most magnetic metals' net moments too large, a few by over half. A weak moment can be several times too large, and even a large one may not be real."], "caution": "Some of these results are doubtful; see the notes after them.", "structure": {"cell": {"a": 2.737, "c": 19.079}, "sites": [["Ni", "2a", 0, 0, 0], ["Pd", "4e", 0, 0, 0.1972], ["Pt", "4e", 0, 0, 0.4093]], "relaxed_in": "r²SCAN", "starting_structure": "a guess, made by putting other elements into another crystal's structure, and relaxing or resizing it with learned potentials"}, "values": {"magnetic_order": "ferromagnetic", "kind_of_order_is_decided_in_this_method": true, "net_moment_μB_per_formula_unit": 2.28, "magnetisation_T": 0.37, "site_moments_μB": {"Ni": 1.11, "Pd": 0.27, "Pt": 0.38}, "spin_polarisation_at_fermi_level_percent": -45, "with_spin_orbit": {"sizes_of_spin_moments_μB": {"Ni": 1.06, "Pd": 0.24, "Pt": 0.36}, "net_spin_moment_μB_per_formula_unit": 2.15}, "without_it_on_the_same_k_points": {"sizes_of_spin_moments_μB": {"Ni": 1.1, "Pd": 0.28, "Pt": 0.38}, "net_spin_moment_μB_per_formula_unit": 2.3}, "list_of_orders": [{"order": "parallel spins", "energy_meV_per_magnetic_atom": 0}, {"order": "spins opposed in none of the Ni–Ni pairs at 2.74 Å, none at 3.88 Å and all of the Pt–Pt pairs at 6.35 Å", "energy_meV_per_magnetic_atom": 31}, {"order": "spins opposed in all of the Ni–Ni pairs at 2.74 Å and none at 3.88 Å (no moment on Pt)", "energy_meV_per_magnetic_atom": 90}]}, "ground_state": {"method": "r²SCAN", "program": "dft", "energy_above_hull_meV_per_atom": 0}, "notes_on_the_results": {"notes": ["By their coarse meshes of k-points, the list's energies can be several meV off.", "The polarisation is averaged over about 0.1 eV, and is negative since it favours the minority spin.", "This is the lowest state found from 12 collinear starts. The list's distances and energies, per Ni, are from rougher runs with fewer k-points, on the structure relaxed from parallel spins. With the two compared states relaxed and with the full k-points, the best other state lies 10.6 meV per Ni higher. The list leaves out further states, from +113 up."]}}